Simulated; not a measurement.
{"subject": "Diffusion of H along the Σ9 (114)[1-10] symmetric tilt boundary of Rh (fcc)", "series": ["Solutes and the host's own atoms diffusing along the Σ9 (114)[1-10] symmetric tilt boundary of Rh (fcc), in which the moving element changes", "Diffusion of H along grain boundaries of Rh (fcc), in which the boundary changes", "Diffusion of H along the Σ9 (114)[1-10] symmetric tilt boundary of metals, in which the host changes"], "method": "Plane-wave PAW r²SCAN, at a cutoff of 510 eV, with no spin–orbit coupling, zero-point energy, tunnelling or entropy. The periodic cell has 216 sites and one defect, 10.7 Å from its images. Its size is fixed, as are the atoms at its second boundary, 12.3 Å away. The perfect crystal's cell has 108 sites, and meshes that are about as dense. A learned potential proposed the defect's forms and the hops between them, some of several atoms at once, within about 4.5 Å of the boundary. An optimiser of ours then relaxed on r²SCAN's forces the forms that might be lowest, and the forms and saddles of the lowest routes, aiming at 0.03 eV/Å, on 4 k-points and with a Gaussian smearing of 0.25 eV. Those runs had no spin. Hops in which atoms pass from site to site in a ring round the cell were left out. Each relaxed hop was traced from end to end, in steps that move no atom by more than about 0.7 Å, so a short one may have no points but its ends and its top. No frequencies were calculated. Each energy is a single point on 20 k-points, with a search for lower electronic states, extrapolated from a smearing of 0.15 eV. There the program solves a few k-points and interpolates to the rest, and the search's trials take a coarser mesh. The other methods are such single points on r²SCAN's deciding structures, on 20 k-points, scaled to their own volume of Rh: PBEsol (480 eV, lengths × 0.9943) and RPBE (480 eV, lengths × 1.0142). Lengths, charges and moments are r²SCAN's. A route is a chain of hops that carries H on without end, at least partly along the named direction, and its migration barrier is its highest point over that defect's lowest form. Each activation energy counts from the lowest state in its own cell, so where the boundary binds the mover it can have a higher one than the crystal and still carry more. An activation energy adds the cost of forming that defect from the lowest state of H in the same cell, with the host's atoms taken from or given to the perfect crystal. H was made to travel only as an interstitial.", "known_errors": "In random cases without a gap, a second search, twice as hard and on another potential, changed the easiest direction's value by 0.03 eV on average (2% of the mean value), and by over 0.1 eV in 4 of 32, and the other direction's by 0.02 eV on average (1% of the mean value), and by over 0.1 eV in 3 of 32. In tests, mostly of metals' grain boundaries, a new search in a cell of about twice the area changed the easiest direction's value by 0.15 eV on average (8% of the mean value), and by over 0.1 eV in 7 of 12, and the other direction's by 0.13 eV on average (6% of the mean value), and by over 0.1 eV in 3 of 11. One ordered boundary or interface at 0 K isn't a real one, which is more disordered and has many routes.", "lab_check": "This sort missed its lab check, of activation energies in metals. Differences between guests in one metal were off by 0.41 eV, or 148% of their measured size. Differences between metals' self-diffusion were off by 0.50 eV, or 54% of their measured size. Most guests' measurements are of the triple product, which includes segregation, and were compared with the route's top over the guest in the perfect crystal. The median of three of our higher-energy boundaries stood for a polycrystal. Each was taken in its easiest direction, though a real polycrystal needs the harder ones too.", "clean_boundary": {"method": "r²SCAN", "crystal": "fcc", "sigma": 9, "disorientation_deg": 38.94, "energy_J_m2": 1.258, "excess_volume_A": 0.16, "work_of_separation_J_m2": 4.35, "roomiest_hole_radius_A": 2.01, "roomiest_hole_radius_in_the_bulk_A": 1.9, "repeat_in_coincidence_cells": 1, "found_by": "A search of 1,774 trials on interatomic potentials, ranked by the learned PET-MAD, varied the grains' slide, the boundary's number of atoms and its repeat, at the crystal's composition. r²SCAN relaxed the lowest candidates, and this is the lowest of those that ended soundly, or the simplest that ties with it. Another form lies within 3% of its energy."}, "in_the_perfect_crystal": [{"defect": "H on a site", "searched": {"PET-MAD": {"starts": 5, "forms": 1}, "r²SCAN": {"forms": 1}}, "forms": [{"form": "A", "H": {"neighbours_A": {"Rh": [1.81, 1.81, 1.81]}, "next_atom_beyond_those_A": 2.94, "Voronoi_volume_A3": 12.0, "from_the_nearest_Rh_site_A": 1.25, "Bader_charge_e": -0.11}, "over_the_lowest_form_eV": {"r²SCAN": 0.0}}], "lowest_form_over_the_lowest_state_of_H_here_eV": {"r²SCAN": 1.33, "PBEsol": 1.6, "RPBE": 1.29}}, {"defect": "H as an interstitial", "searched": {"PET-MAD": {"starts": 23, "forms": 2, "paths": 8}, "r²SCAN": {"forms": 2, "paths": 1}}, "forms": [{"form": "A", "H": {"neighbours_A": {"Rh": [1.94, 1.94, 1.94, 1.94, 1.94, 1.94]}, "next_atom_beyond_those_A": 3.3, "Voronoi_volume_A3": 7.3, "Bader_charge_e": -0.1}, "over_the_lowest_form_eV": {"r²SCAN": 0.0}}, {"form": "B", "H": {"neighbours_A": {"Rh": [1.74, 1.74, 1.74, 1.74]}, "next_atom_beyond_those_A": 3.16, "Voronoi_volume_A3": 8.3, "Bader_charge_e": -0.18}, "over_the_lowest_form_eV": {"r²SCAN": 0.24}}], "lowest_form_over_the_lowest_state_of_H_here_eV": {"r²SCAN": 0.0, "PBEsol": 0.0, "RPBE": 0.0}, "main_hops": [{"hop": 1, "between_forms": ["A", "B"], "atoms_that_move_A": [["H", 1.64]], "H_at_the_top": {"neighbours_A": {"Rh": [1.67, 1.67, 1.68]}, "next_atom_beyond_those_A": 2.21, "Voronoi_volume_A3": 8.2, "Bader_charge_e": -0.14}, "top_over_its_two_ends_eV": {"r²SCAN": [0.38, 0.14]}, "top_over_the_lowest_form_eV": {"r²SCAN": 0.38}}], "lowest_route_in_any_direction": {"hops_in_a_repeat": 2, "repeat_A": 2.69, "highest_hop": 1, "migration_barrier_eV": {"r²SCAN": 0.38, "PBEsol": 0.49, "RPBE": 0.37}}}], "at_the_boundary": [{"defect": "H on a site", "searched": {"PET-MAD": {"starts": 26, "forms": 12}, "r²SCAN": {"forms": 5}}, "forms": [{"form": "A", "H": {"height_A": 2.22, "neighbours_A": {"Rh": [1.72, 1.87, 1.87]}, "next_atom_beyond_those_A": 2.65, "Voronoi_volume_A3": 11.9, "from_the_nearest_Rh_site_A": 1.08, "Bader_charge_e": -0.09}, "over_the_lowest_form_eV": {"r²SCAN": 0.0}}, {"form": "B", "H": {"height_A": 1.44, "neighbours_A": {"Rh": [1.81, 1.81, 1.81]}, "next_atom_beyond_those_A": 2.83, "Voronoi_volume_A3": 11.9, "from_the_nearest_Rh_site_A": 1.17, "Bader_charge_e": -0.09}, "over_the_lowest_form_eV": {"r²SCAN": 0.02}}, {"form": "C", "H": {"height_A": 1.59, "neighbours_A": {"Rh": [1.78, 1.8]}, "next_atom_beyond_those_A": 2.05, "Voronoi_volume_A3": 11.3, "from_the_nearest_Rh_site_A": 1.29, "Bader_charge_e": -0.08}, "over_the_lowest_form_eV": {"r²SCAN": 0.03}}], "lowest_form_over_the_lowest_state_of_H_here_eV": {"r²SCAN": 1.14, "PBEsol": 1.34, "RPBE": 1.08}}, {"defect": "H as an interstitial", "searched": {"PET-MAD": {"starts": 84, "forms": 31, "paths": 314}, "r²SCAN": {"forms": 9, "paths": 5, "further_tops_looked_at": 7}}, "forms": [{"form": "A", "H": {"height_A": 2.02, "neighbours_A": {"Rh": [1.83, 1.83, 2.0, 2.01, 2.16, 2.16]}, "next_atom_beyond_those_A": 3.16, "Voronoi_volume_A3": 7.9, "Bader_charge_e": -0.12}, "over_the_lowest_form_eV": {"r²SCAN": 0.0}}, {"form": "B", "H": {"height_A": 3.1, "neighbours_A": {"Rh": [1.77, 1.78, 1.83, 1.85]}, "next_atom_beyond_those_A": 3.09, "Voronoi_volume_A3": 9.1, "Bader_charge_e": -0.16}, "over_the_lowest_form_eV": {"r²SCAN": 0.0}}, {"form": "C", "H": {"height_A": 3.81, "neighbours_A": {"Rh": [1.81, 1.93, 1.94, 1.96, 1.97]}, "next_atom_beyond_those_A": 2.46, "Voronoi_volume_A3": 8.0, "Bader_charge_e": -0.11}, "over_the_lowest_form_eV": {"r²SCAN": 0.04}}, {"form": "D", "H": {"height_A": 0.14, "neighbours_A": {"Rh": [1.82, 1.93, 1.93, 1.93, 2.11, 2.12]}, "next_atom_beyond_those_A": 3.21, "Voronoi_volume_A3": 7.8, "Bader_charge_e": -0.13}, "over_the_lowest_form_eV": {"r²SCAN": 0.2}}, {"form": "E", "H": {"height_A": 1.48, "neighbours_A": {"Rh": [1.89, 1.89, 1.92, 1.92, 1.93]}, "next_atom_beyond_those_A": 2.61, "Voronoi_volume_A3": 7.9, "Bader_charge_e": -0.11}, "over_the_lowest_form_eV": {"r²SCAN": 0.22}}, {"form": "F", "H": {"height_A": 1.31, "neighbours_A": {"Rh": [1.82, 1.87, 1.87, 1.99, 1.99, 2.27]}, "next_atom_beyond_those_A": 3.21, "Voronoi_volume_A3": 7.7, "Bader_charge_e": -0.12}, "over_the_lowest_form_eV": {"r²SCAN": 0.23}}, {"form": "G", "H": {"height_A": 1.89, "neighbours_A": {"Rh": [1.88, 1.88, 1.91, 1.91, 1.93]}, "next_atom_beyond_those_A": 2.67, "Voronoi_volume_A3": 8.0, "Bader_charge_e": -0.1}, "over_the_lowest_form_eV": {"r²SCAN": 0.24}}], "lowest_form_over_the_lowest_state_of_H_here_eV": {"r²SCAN": 0.0, "PBEsol": 0.0, "RPBE": 0.0}, "main_hops": [{"hop": 1, "between_forms": ["C", "B"], "atoms_that_move_A": [["H", 1.54]], "H_at_the_top": {"height_A": 3.43, "neighbours_A": {"Rh": [1.7, 1.75, 1.77]}, "next_atom_beyond_those_A": 2.39, "Voronoi_volume_A3": 8.8, "Bader_charge_e": -0.12}, "top_over_its_two_ends_eV": {"r²SCAN": [0.11, 0.14]}, "top_over_the_lowest_form_eV": {"r²SCAN": 0.14}}, {"hop": 2, "between_forms": ["D", "F"], "atoms_that_move_A": [["H", 1.62]], "H_at_the_top": {"height_A": 0.68, "neighbours_A": {"Rh": [1.7, 1.76, 1.76]}, "next_atom_beyond_those_A": 2.47, "Voronoi_volume_A3": 8.6, "Bader_charge_e": -0.1}, "top_over_its_two_ends_eV": {"r²SCAN": [0.06, 0.03]}, "top_over_the_lowest_form_eV": {"r²SCAN": 0.26}}, {"hop": 3, "between_forms": ["G", "E"], "atoms_that_move_A": [["H", 1.3]], "H_at_the_top": {"height_A": 1.96, "neighbours_A": {"Rh": [1.91, 1.99, 2.0, 2.07, 2.08, 2.16]}, "next_atom_beyond_those_A": 2.6, "Voronoi_volume_A3": 8.0, "Bader_charge_e": -0.07}, "top_over_its_two_ends_eV": {"r²SCAN": [0.04, 0.05]}, "top_over_the_lowest_form_eV": {"r²SCAN": 0.28}}, {"hop": 4, "between_forms": ["D", "G"], "atoms_that_move_A": [["H", 2.74]], "H_at_the_top": {"height_A": 0.99, "neighbours_A": {"Rh": [1.68, 1.7, 1.7]}, "next_atom_beyond_those_A": 2.18, "Voronoi_volume_A3": 8.6, "Bader_charge_e": -0.14}, "top_over_its_two_ends_eV": {"r²SCAN": [0.33, 0.3]}, "top_over_the_lowest_form_eV": {"r²SCAN": 0.54}}, {"hop": 5, "between_forms": ["F", "E"], "atoms_that_move_A": [["H", 2.14]], "H_at_the_top": {"height_A": 1.4, "neighbours_A": {"Rh": [1.65, 1.68, 1.68]}, "next_atom_beyond_those_A": 2.62, "Voronoi_volume_A3": 8.7, "Bader_charge_e": -0.12}, "top_over_its_two_ends_eV": {"r²SCAN": [0.37, 0.38]}, "top_over_the_lowest_form_eV": {"r²SCAN": 0.6}}], "lowest_route_along_[1-10]": {"hops_in_a_repeat": 2, "repeat_A": {"[1-10]": 2.69, "[22-1]": 0.0}, "highest_hop": 1, "migration_barrier_eV": {"r²SCAN": 0.14, "PBEsol": 0.21, "RPBE": 0.15}}, "lowest_route_along_[22-1]": {"hops_in_a_repeat": 8, "repeat_A": {"[1-10]": 2.69, "[22-1]": 11.4}, "highest_hop": 5, "migration_barrier_eV": {"r²SCAN": 0.6, "PBEsol": 0.71, "RPBE": 0.57}}}], "result": {"in the perfect crystal": {"carried_in_r²SCAN_by": "H as an interstitial", "activation_energy_eV": {"r²SCAN": 0.38, "PBEsol": 0.49, "RPBE": 0.37}}, "along [1-10]": {"carried_in_r²SCAN_by": "H as an interstitial", "activation_energy_eV": {"r²SCAN": 0.14, "PBEsol": 0.21, "RPBE": 0.15}}, "along [22-1]": {"carried_in_r²SCAN_by": "H as an interstitial", "activation_energy_eV": {"r²SCAN": 0.6, "PBEsol": 0.71, "RPBE": 0.57}}, "segregation_energy_eV_negative_if_bound": {"r²SCAN": -0.21, "PBEsol": -0.2, "RPBE": -0.17}, "easiest_top_over_the_lowest_state_in_the_perfect_crystal_eV": {"r²SCAN": -0.07, "PBEsol": 0.01, "RPBE": -0.03}, "easiest_direction_less_the_perfect_crystal_eV": {"r²SCAN": -0.23, "PBEsol": -0.28, "RPBE": -0.22}, "agreement": "The methods agree on the sign. In r²SCAN, PBEsol and RPBE the activation energy is lower along the boundary. They span 0.06 eV, or 21% of the largest.", "with_the_segregation_energy_counted": {"about": "That difference plus the segregation energy is the change in the activation energy of the flux of H, while it's dilute and in equilibrium with the perfect crystal. A strongly bound one soon fills its sites, and then gains less.", "easiest_direction_less_the_perfect_crystal_eV": {"r²SCAN": -0.44, "PBEsol": -0.47, "RPBE": -0.4}, "agreement": "The methods agree on the sign. In r²SCAN, PBEsol and RPBE that flux has a lower activation energy along the boundary. They span 0.07 eV, or 15% of the largest."}, "log10_rates": {"about": "The common logarithm of (kT/h) exp(−E/kT), per second, with that activation energy as E. The prefactor is assumed, and entropies and correlation are left out, so it may be off by a few powers of ten.", "at_100_C": {"easiest direction": {"r²SCAN": 11.0, "PBEsol": 10.1, "RPBE": 10.9, "spread": 0.9}, "perfect crystal": {"r²SCAN": 7.8, "PBEsol": 6.3, "RPBE": 7.9, "spread": 1.6}}, "at_400_C": {"easiest direction": {"r²SCAN": 12.1, "PBEsol": 11.6, "RPBE": 12.0, "spread": 0.5}, "perfect crystal": {"r²SCAN": 10.3, "PBEsol": 9.5, "RPBE": 10.4, "spread": 0.9}}}}, "structures": {"of": "H as an interstitial, at the boundary, relaxed in r²SCAN", "cell_A": [[10.7498, 0.0, 0.0], [5.3749, 11.4019, 0.0], [0.0, 0.0, 24.5042]], "boundary_at_z_A": 12.25, "symbols": "Rh Rh Rh Rh Rh Rh Rh Rh Rh Rh Rh Rh Rh Rh Rh Rh Rh Rh Rh Rh Rh Rh Rh Rh Rh Rh Rh Rh Rh Rh Rh Rh Rh Rh Rh Rh Rh Rh Rh Rh Rh Rh Rh Rh Rh Rh Rh Rh Rh Rh Rh Rh Rh Rh Rh Rh Rh Rh Rh Rh Rh Rh Rh Rh Rh Rh Rh Rh Rh Rh Rh Rh Rh Rh Rh Rh Rh Rh Rh Rh Rh Rh Rh Rh Rh Rh Rh Rh Rh Rh Rh Rh Rh Rh Rh Rh Rh Rh Rh Rh Rh Rh Rh Rh Rh Rh Rh Rh Rh Rh Rh Rh Rh Rh Rh Rh Rh Rh Rh Rh Rh Rh Rh Rh Rh Rh Rh Rh Rh Rh Rh Rh Rh Rh Rh Rh Rh Rh Rh Rh Rh Rh Rh Rh Rh Rh Rh Rh Rh Rh Rh Rh Rh Rh Rh Rh Rh Rh Rh Rh Rh Rh Rh Rh Rh Rh Rh Rh Rh Rh Rh Rh Rh Rh Rh Rh Rh Rh Rh Rh Rh Rh Rh Rh Rh Rh Rh Rh Rh Rh Rh Rh Rh Rh Rh Rh Rh Rh Rh Rh Rh Rh Rh Rh Rh Rh Rh Rh Rh Rh Rh Rh Rh Rh Rh Rh H", "lowest_form_A": [[0.67, 2.84, 0.06], [0.67, 10.68, 0.66], [0.67, 6.33, 1.08], [2.02, 1.38, 1.73], [0.67, 7.08, 22.78], [2.02, 0.63, 23.42], [2.02, 4.98, 23.85], [2.02, 8.54, 24.44], [3.36, 2.84, 0.06], [3.36, 10.68, 0.66], [3.36, 6.33, 1.08], [4.7, 1.38, 1.73], [3.36, 7.08, 22.78], [4.7, 0.63, 23.42], [4.7, 4.98, 23.85], [4.7, 8.54, 24.44], [6.05, 2.84, 0.06], [6.05, 10.68, 0.66], [6.05, 6.33, 1.08], [7.39, 1.38, 1.73], [6.05, 7.08, 22.78], [7.39, 0.63, 23.42], [7.39, 4.98, 23.85], [7.39, 8.54, 24.44], [8.73, 2.84, 0.06], [8.73, 10.68, 0.66], [8.73, 6.33, 1.08], [10.08, 1.38, 1.73], [8.73, 7.08, 22.78], [10.08, 0.63, 23.42], [10.08, 4.98, 23.85], [10.08, 8.54, 24.44], [2.02, 4.12, 2.22], [0.67, 8.62, 2.24], [0.67, 11.06, 3.2], [2.02, 6.62, 3.37], [0.67, 2.27, 3.84], [2.02, 9.16, 4.44], [0.67, 4.73, 4.65], [2.02, 0.38, 5.32], [0.67, 7.23, 5.63], [2.02, 2.85, 6.12], [0.67, 9.88, 6.63], [2.02, 5.32, 6.92], [0.67, 0.97, 7.58], [2.02, 7.94, 7.81], [0.67, 3.45, 8.38], [2.02, 10.48, 8.88], [0.67, 6.05, 9.06], [0.67, 8.48, 10.01], [2.06, 1.53, 10.02], [2.03, 4.34, 10.54], [0.67, 10.78, 11.17], [0.67, 6.43, 11.6], [0.67, 2.88, 12.23], [2.02, 8.56, 12.32], [2.02, 0.72, 12.91], [2.02, 5.08, 13.34], [0.67, 10.03, 13.98], [0.67, 7.28, 14.48], [2.02, 2.78, 14.5], [2.02, 0.34, 15.45], [0.67, 4.78, 15.63], [2.02, 9.14, 16.1], [0.67, 2.24, 16.7], [2.02, 6.68, 16.91], [0.67, 11.02, 17.58], [2.02, 4.18, 17.88], [0.67, 8.55, 18.38], [2.02, 1.52, 18.88], [0.67, 6.08, 19.18], [2.02, 10.43, 19.86], [0.67, 3.46, 20.06], [2.01, 7.97, 20.66], [0.67, 0.92, 21.13], [2.02, 5.36, 21.31], [2.02, 2.92, 22.27], [0.67, 9.82, 22.28], [4.7, 4.12, 2.22], [3.36, 8.62, 2.24], [3.36, 11.06, 3.2], [4.7, 6.62, 3.37], [3.36, 2.27, 3.84], [4.7, 9.17, 4.44], [3.36, 4.73, 4.65], [4.7, 0.38, 5.33], [3.36, 7.22, 5.63], [4.7, 2.85, 6.12], [3.36, 9.88, 6.62], [4.7, 5.32, 6.92], [3.36, 0.98, 7.6], [4.7, 7.94, 7.81], [3.37, 3.44, 8.4], [4.7, 10.47, 8.88], [3.36, 6.04, 9.06], [3.36, 8.48, 10.01], [4.71, 1.58, 10.03], [4.7, 4.33, 10.53], [3.36, 10.77, 11.18], [3.36, 6.42, 11.6], [3.37, 2.86, 12.2], [4.7, 8.56, 12.32], [4.7, 0.72, 12.91], [4.7, 5.08, 13.34], [3.36, 10.03, 13.98], [3.36, 7.28, 14.48], [4.7, 2.78, 14.5], [4.7, 0.34, 15.45], [3.36, 4.78, 15.63], [4.7, 9.14, 16.1], [3.36, 2.24, 16.7], [4.7, 6.68, 16.91], [3.36, 11.02, 17.58], [4.7, 4.18, 17.88], [3.36, 8.55, 18.38], [4.7, 1.52, 18.88], [3.36, 6.08, 19.18], [4.7, 10.43, 19.86], [3.36, 3.46, 20.06], [4.7, 7.97, 20.66], [3.36, 0.92, 21.13], [4.7, 5.36, 21.31], [4.7, 2.92, 22.27], [3.36, 9.82, 22.28], [7.39, 4.12, 2.22], [6.05, 8.62, 2.24], [6.05, 11.06, 3.2], [7.39, 6.62, 3.37], [6.05, 2.27, 3.84], [7.39, 9.17, 4.44], [6.05, 4.72, 4.65], [7.39, 0.38, 5.33], [6.05, 7.22, 5.63], [7.39, 2.85, 6.12], [6.05, 9.88, 6.62], [7.39, 5.32, 6.92], [6.05, 0.98, 7.6], [7.39, 7.94, 7.81], [6.05, 3.43, 8.41], [7.39, 10.47, 8.88], [6.05, 6.04, 9.05], [6.05, 8.47, 10.01], [7.38, 1.58, 10.03], [7.39, 4.33, 10.53], [6.05, 10.76, 11.18], [6.05, 6.42, 11.6], [6.05, 2.86, 12.19], [7.39, 8.56, 12.32], [7.39, 0.72, 12.91], [7.39, 5.08, 13.34], [6.05, 10.03, 13.98], [6.05, 7.28, 14.48], [7.39, 2.78, 14.5], [7.39, 0.34, 15.45], [6.05, 4.78, 15.63], [7.39, 9.14, 16.1], [6.05, 2.24, 16.7], [7.39, 6.68, 16.91], [6.05, 11.02, 17.58], [7.39, 4.18, 17.88], [6.05, 8.55, 18.38], [7.39, 1.52, 18.88], [6.05, 6.08, 19.18], [7.39, 10.43, 19.86], [6.05, 3.46, 20.06], [7.39, 7.97, 20.66], [6.05, 0.92, 21.13], [7.39, 5.36, 21.31], [7.39, 2.92, 22.27], [6.05, 9.82, 22.28], [10.08, 4.12, 2.22], [8.73, 8.62, 2.24], [8.74, 11.06, 3.2], [10.08, 6.62, 3.37], [8.73, 2.27, 3.84], [10.08, 9.16, 4.44], [8.73, 4.73, 4.65], [10.08, 0.38, 5.32], [8.73, 7.22, 5.63], [10.08, 2.85, 6.12], [8.74, 9.88, 6.62], [10.08, 5.32, 6.92], [8.74, 0.98, 7.6], [10.08, 7.94, 7.81], [8.72, 3.44, 8.4], [10.08, 10.48, 8.88], [8.73, 6.04, 9.06], [8.74, 8.48, 10.01], [10.04, 1.53, 10.02], [10.06, 4.34, 10.54], [8.74, 10.77, 11.18], [8.73, 6.42, 11.6], [8.72, 2.86, 12.2], [10.08, 8.56, 12.32], [10.08, 0.72, 12.91], [10.08, 5.08, 13.34], [8.73, 10.03, 13.98], [8.73, 7.28, 14.48], [10.07, 2.78, 14.5], [10.08, 0.34, 15.45], [8.73, 4.78, 15.63], [10.08, 9.14, 16.1], [8.73, 2.24, 16.7], [10.08, 6.68, 16.91], [8.73, 11.02, 17.58], [10.08, 4.18, 17.88], [8.73, 8.55, 18.38], [10.08, 1.52, 18.88], [8.73, 6.08, 19.18], [10.08, 10.43, 19.86], [8.73, 3.46, 20.06], [10.08, 7.97, 20.66], [8.73, 0.92, 21.13], [10.08, 5.36, 21.31], [10.08, 2.92, 22.27], [8.73, 9.82, 22.28], [0.67, 2.7, 10.23]], "top_of_the_easiest_route_A": [[0.67, 2.84, 0.06], [0.67, 10.68, 0.66], [0.67, 6.33, 1.08], [2.02, 1.38, 1.73], [0.67, 7.08, 22.78], [2.02, 0.63, 23.42], [2.02, 4.98, 23.85], [2.02, 8.54, 24.44], [3.36, 2.84, 0.06], [3.36, 10.68, 0.66], [3.36, 6.33, 1.08], [4.7, 1.38, 1.73], [3.36, 7.08, 22.78], [4.7, 0.63, 23.42], [4.7, 4.98, 23.85], [4.7, 8.54, 24.44], [6.05, 2.84, 0.06], [6.05, 10.68, 0.66], [6.05, 6.33, 1.08], [7.39, 1.38, 1.73], [6.05, 7.08, 22.78], [7.39, 0.63, 23.42], [7.39, 4.98, 23.85], [7.39, 8.54, 24.44], [8.73, 2.84, 0.06], [8.73, 10.68, 0.66], [8.73, 6.33, 1.08], [10.08, 1.38, 1.73], [8.73, 7.08, 22.78], [10.08, 0.63, 23.42], [10.08, 4.98, 23.85], [10.08, 8.54, 24.44], [2.01, 4.12, 2.22], [0.67, 8.62, 2.24], [0.67, 11.06, 3.2], [2.01, 6.62, 3.37], [0.67, 2.27, 3.84], [2.01, 9.17, 4.44], [0.67, 4.73, 4.65], [2.01, 0.38, 5.32], [0.67, 7.22, 5.62], [2.01, 2.85, 6.12], [0.67, 9.88, 6.62], [2.01, 5.32, 6.92], [0.67, 0.98, 7.6], [2.01, 7.94, 7.8], [0.67, 3.44, 8.41], [2.01, 10.49, 8.87], [0.67, 6.04, 9.05], [0.66, 8.48, 10.0], [2.01, 1.58, 10.02], [2.01, 4.33, 10.52], [0.67, 10.78, 11.16], [0.66, 6.43, 11.6], [0.67, 2.84, 12.18], [2.0, 8.58, 12.28], [2.01, 0.71, 12.91], [2.0, 5.03, 13.3], [0.67, 10.02, 13.98], [0.64, 7.29, 14.5], [2.01, 2.76, 14.49], [2.02, 0.33, 15.45], [0.67, 4.78, 15.62], [2.0, 9.14, 16.1], [0.67, 2.24, 16.7], [2.01, 6.67, 16.92], [0.67, 11.02, 17.58], [2.02, 4.18, 17.88], [0.67, 8.55, 18.39], [2.02, 1.52, 18.88], [0.67, 6.08, 19.18], [2.02, 10.43, 19.86], [0.67, 3.46, 20.06], [2.02, 7.97, 20.66], [0.67, 0.92, 21.13], [2.01, 5.36, 21.31], [2.02, 2.92, 22.26], [0.67, 9.82, 22.28], [4.7, 4.12, 2.22], [3.36, 8.62, 2.24], [3.36, 11.06, 3.2], [4.7, 6.62, 3.37], [3.36, 2.27, 3.84], [4.7, 9.17, 4.44], [3.36, 4.73, 4.65], [4.7, 0.38, 5.32], [3.36, 7.22, 5.62], [4.7, 2.85, 6.12], [3.36, 9.88, 6.62], [4.7, 5.32, 6.92], [3.36, 0.98, 7.6], [4.7, 7.94, 7.8], [3.36, 3.44, 8.4], [4.7, 10.49, 8.87], [3.36, 6.04, 9.04], [3.36, 8.48, 9.99], [4.7, 1.58, 10.02], [4.7, 4.33, 10.52], [3.36, 10.79, 11.16], [3.35, 6.42, 11.57], [3.36, 2.84, 12.18], [4.7, 8.58, 12.29], [4.7, 0.71, 12.91], [4.7, 5.04, 13.31], [3.35, 10.02, 13.97], [3.28, 7.21, 14.23], [4.7, 2.77, 14.49], [4.7, 0.33, 15.45], [3.36, 4.77, 15.61], [4.73, 9.2, 16.14], [3.36, 2.23, 16.69], [4.73, 6.64, 16.97], [3.36, 11.03, 17.59], [4.7, 4.17, 17.88], [3.36, 8.55, 18.39], [4.7, 1.52, 18.88], [3.36, 6.07, 19.19], [4.7, 10.43, 19.86], [3.36, 3.46, 20.06], [4.7, 7.97, 20.66], [3.36, 0.92, 21.13], [4.7, 5.36, 21.31], [4.7, 2.92, 22.27], [3.36, 9.82, 22.28], [7.39, 4.12, 2.22], [6.04, 8.62, 2.24], [6.05, 11.06, 3.2], [7.39, 6.62, 3.37], [6.05, 2.27, 3.84], [7.39, 9.17, 4.44], [6.04, 4.73, 4.65], [7.39, 0.38, 5.32], [6.04, 7.22, 5.62], [7.39, 2.85, 6.12], [6.04, 9.88, 6.62], [7.39, 5.32, 6.92], [6.04, 0.98, 7.6], [7.39, 7.94, 7.8], [6.04, 3.44, 8.41], [7.39, 10.49, 8.87], [6.04, 6.04, 9.05], [6.05, 8.48, 10.0], [7.39, 1.58, 10.02], [7.39, 4.33, 10.53], [6.04, 10.78, 11.16], [6.04, 6.43, 11.6], [6.04, 2.85, 12.18], [7.38, 8.56, 12.31], [7.39, 0.71, 12.91], [7.39, 5.07, 13.33], [6.04, 10.02, 13.98], [6.05, 7.27, 14.45], [7.39, 2.78, 14.49], [7.39, 0.34, 15.45], [6.04, 4.78, 15.62], [7.4, 9.13, 16.1], [6.05, 2.24, 16.69], [7.39, 6.67, 16.9], [6.05, 11.04, 17.59], [7.39, 4.18, 17.88], [6.06, 8.55, 18.39], [7.39, 1.52, 18.88], [6.06, 6.08, 19.2], [7.4, 10.43, 19.86], [6.05, 3.46, 20.06], [7.39, 7.97, 20.67], [6.05, 0.92, 21.13], [7.4, 5.36, 21.31], [7.39, 2.92, 22.26], [6.05, 9.82, 22.29], [10.07, 4.12, 2.22], [8.73, 8.62, 2.24], [8.73, 11.06, 3.2], [10.08, 6.62, 3.37], [8.73, 2.27, 3.84], [10.07, 9.17, 4.44], [8.73, 4.73, 4.65], [10.08, 0.38, 5.32], [8.73, 7.22, 5.62], [10.07, 2.85, 6.12], [8.73, 9.88, 6.62], [10.07, 5.32, 6.92], [8.73, 0.98, 7.59], [10.07, 7.94, 7.8], [8.73, 3.44, 8.41], [10.07, 10.49, 8.87], [8.73, 6.04, 9.05], [8.73, 8.48, 10.01], [10.07, 1.58, 10.02], [10.07, 4.33, 10.53], [8.73, 10.78, 11.16], [8.73, 6.42, 11.59], [8.73, 2.85, 12.18], [10.07, 8.57, 12.31], [10.07, 0.71, 12.91], [10.07, 5.07, 13.33], [8.73, 10.02, 13.98], [8.72, 7.28, 14.47], [10.08, 2.78, 14.49], [10.08, 0.34, 15.45], [8.73, 4.78, 15.62], [10.08, 9.13, 16.1], [8.73, 2.24, 16.7], [10.08, 6.67, 16.9], [8.74, 11.02, 17.58], [10.08, 4.18, 17.88], [8.74, 8.55, 18.38], [10.08, 1.53, 18.88], [8.74, 6.08, 19.18], [10.08, 10.42, 19.86], [8.73, 3.46, 20.06], [10.08, 7.97, 20.66], [8.73, 0.92, 21.13], [10.08, 5.36, 21.31], [10.08, 2.92, 22.26], [8.73, 9.82, 22.28], [14.79, 7.65, 15.68]]}, "run_times": ["search for forms and paths on the learned potential PET-MAD, 12 runs (108 to 217 atoms): 3 to 328 s each on 8 vCPUs (AMD EPYC, Intel Xeon).", "search for forms and paths on the learned potential PET-MAD (217 atoms): 3,850 s on 16 vCPUs (Intel Xeon).", "r²SCAN relaxations of forms, paths and saddles in the DFT code, 17 runs (216 to 217 atoms): 465 to 3,038 s each on 16 vCPUs (AMD EPYC, Intel Xeon).", "r²SCAN single point, with a search for lower electronic states, in the DFT code, 4 runs (216 atoms): 1,456 to 3,018 s each on 32 vCPUs (AMD EPYC, Intel Xeon).", "PBEsol stresses of the perfect crystal, for its lattice, in the DFT code (1 atoms): 6 s on 16 vCPUs (AMD EPYC).", "PBEsol single point, with a search for lower electronic states, in the DFT code, 10 runs (108 to 217 atoms): 21 to 55 s each on one H100.", "RPBE stresses of the perfect crystal, for its lattice, in the DFT code (1 atoms): 5 s on 16 vCPUs (AMD EPYC).", "RPBE single point, with a search for lower electronic states, in the DFT code, 10 runs (108 to 217 atoms): 22 to 60 s each on one H100.", "r²SCAN single point, with a search for lower electronic states, in the DFT code, 13 runs (108 to 217 atoms): 38 to 108 s each on one H100.", "r²SCAN relaxations of forms, paths and saddles in the DFT code, 4 runs (108 to 109 atoms): 392 to 655 s each on 8 vCPUs (Intel Xeon).", "r²SCAN single point, with a search for lower electronic states, in the DFT code, 4 runs (108 to 109 atoms): 302 to 1,142 s each on 16 vCPUs (AMD EPYC 9R45, Intel Xeon).", "PBEsol single point, with a search for lower electronic states, in the DFT code (108 atoms): 21 s on one H200.", "RPBE single point, with a search for lower electronic states, in the DFT code (108 atoms): 22 s on one H200."]}